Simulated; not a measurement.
{"material": "I4/mcm Ba₃TiS₅(001) on I4/mmm SnF₄(001)", "family": "junctions of semiconductors and insulators", "design": {"substrate": "SnF4", "film": "Ba3TiS5", "fit": 1}, "method": "One abrupt interface between two stoichiometric slabs in vacuum, at 0 K, with the film strained to the substrate. Indices are on the axes of each space group's standard setting. Each crystal was relaxed beforehand in r²SCAN+rVV10 in VASP. The learned potential PET-MAD ranked its faces and endings, and with D3 chose the arrangement, and but for magnetic metals and some other magnets set the film's thinning and inner displacements and each slab's far face, which DFT holds as they are. r²SCAN+rVV10 in our DFT code (PAW, 480 eV, dipole correction) relaxed up to 6 Å on each side of the interface, and the same atoms of each slab alone, for up to three pairs of endings. The values are those of the pair with the highest work of separation less the cost of its two cuts, which is the potential's less what the bare slabs gain in DFT. Band edges are those of the unstrained bulk crystals in HSE06, plus any spin–orbit shift from r²SCAN in VASP, lined up by the atoms' potentials in each slab's middle, and followed to the interface along any field there.", "check_against_measurements": {"summary": "The valence offsets were compared with published measurements on 103 pairs, whatever face was measured, and the conduction offsets on 40, many of them derived from measured gaps. They were 0.91 and 0.93 eV off (root mean square). Half of the valence offsets were within 0.38 eV, but 19 missed by over 1 eV, and the worst by 3.9 eV. Sorted afterwards, those with a face that is said to be made neutral by a partly filled plane, or with a warning of a field, did no better than predicting no change, and those with a gap of over 6 eV were about 1.2 eV off. The work and the dipole are unchecked. About a fifth of the library was added after this comparison: most of its magnets, ordered alloys and semimetals, every crystal of over 24 atoms, and those with Pr, Nd or a noble gas.", "properties": {"valence offset": {"bar": "missed, with a mean error in a change of 0.92 eV, against a bar of 0.35 and 1.76 for predicting no change", "least_change_taken_as_resolved": "0.95 eV"}, "conduction offset": {"bar": "missed, with a mean error in a change of 0.70 eV, against a bar of 0.35 and 1.42 for predicting no change", "least_change_taken_as_resolved": "0.95 eV"}}}, "known_limit": "Our DFT code often warns that a k-mesh, which is shifted off Γ, lacks the crystal's symmetry. For 107 bulk crystals with that warning, the HSE06 gaps were within 0.1 eV of VASP's. Its effect on the slabs is untested.", "warnings": ["Nothing tests how far the two crystals would react in time, or whether this interface could be grown. Other faces, endings or oxygen contents can give very different values."], "caution": "Some of these results are doubtful; see the notes after them.", "substrate": {"formula": "SnF4", "space_group": "I4/mmm", "lattice_lengths_A": [4.065, 4.065, 7.606], "face": "(001)", "cells_in_the_ending": 1, "outer_planes_before_relaxing": "F, SnF₂ at 1.9 Å", "on_the_relaxed_bare_face": "each element's outermost atom lies at a depth of 0.0 Å for F and 1.9 Å for Sn", "hse06_gap_eV": 5.54, "r2scan_rvv10_gap_without_spin_orbit_coupling_eV": 4.07, "spin_orbit_coupling_included": true, "bare_ionisation_energy_eV": 12.5, "bare_electron_affinity_eV": 6.96}, "film": {"formula": "Ba3TiS5", "space_group": "I4/mcm", "lattice_lengths_A": [8.427, 8.427, 13.868], "face": "(001)", "cells_in_the_ending": 1, "outer_planes_before_relaxing": "Ba₂S, S₄ at 2.1 Å (the cut goes through a plane of Ba₄S₂, and leaves it partly filled, with Ba₂S)", "on_the_relaxed_bare_face": "each element's outermost atom lies at a depth of 0.0 Å for S, 1.2 Å for Ba and 4.6 Å for Ti", "note": "The lattice lengths are the unstrained crystal's, and the bare levels the strained film's.", "hse06_gap_eV": 2.2, "r2scan_rvv10_gap_without_spin_orbit_coupling_eV": 1.65, "spin_orbit_coupling_included": true, "bare_ionisation_energy_eV": 5.09, "bare_electron_affinity_eV": 2.89}, "fit": "1 cell of Ba₃TiS₅(001) on 4 of SnF₄(001), with [010] along [100], in 66.1 Å² and 154 atoms; the film is strained by −3.5% and −3.5% in the plane and +3.5% along its normal", "values": {"valence_offset_eV": 5.45, "conduction_offset_eV": 2.11, "work_of_separation_J_per_m2": 1.3, "shortest_distance_across_A": 2.49, "interface_dipole_eV": -1.96, "alignment": "staggered (type II), with the lower conduction edge in SnF₄ and the higher valence edge in Ba₃TiS₅"}, "standard_errors": {"valence_offset_eV": 0.2, "conduction_offset_eV": 0.2, "interface_dipole_eV": 0.2}, "definitions": {"valence_offset_eV": "The film's valence edge less the substrate's.", "conduction_offset_eV": "The film's conduction edge less the substrate's.", "work_of_separation_J_per_m2": "The energy to part the interface into two relaxed slabs, with the film still strained.", "shortest_distance_across_A": "The shortest distance between an atom of the substrate and one of the film.", "interface_dipole_eV": "How far joining raises the film's levels against the substrate's, from where a common vacuum level puts them.", "standard_errors": "Rough allowances for tied endings, a field in a slab, charge in r²SCAN's bands or a semimetal's gap on the k-mesh. They aren't statistical, and leave out the method's own error."}, "search": ["the learned potential PET-MAD, with D3's dispersion, relaxed 32 placings, and has a work of separation of 1.48 J/m² for this one", "SnF₄ ends, before relaxing and in one cell of its face, in F, SnF₂ at 1.9 Å", "Ba₃TiS₅ ends, before relaxing and in one cell of its face, in Ba₂S, S₄ at 2.1 Å (the cut goes through a plane of Ba₄S₂, and leaves it partly filled, with Ba₂S)"], "other_endings": [], "bonding": "shortest distance across 2.49 Å (Ba–F, the film's atom first); contacts within 1.17 times their covalent radii and 0.7 Å of both atoms' shortest: Ba–F 10.6 per nm² at 2.49–3.10 Å", "structure": {"cell_A": [[8.129, 0.0, 0.0], [0.0, 8.129, 0.0], [0.0, 0.0, 57.6]], "symbols": "F Sn F F F F Sn F F F F Sn F F F F Sn F F F F Sn F F F F Sn F F F F Sn F F F F Sn F F F F Sn F F F F Sn F F F F Sn F F F F Sn F F F F Sn F F F F Sn F F F F Sn F F F F Sn F F F F Sn F F F F Sn F F F F Sn F F F F Sn F F F Ba Ba S S S S S Ba Ba Ti Ti S S S S Ba Ba Ba Ba S S S S S S Ba Ba Ti Ti S S S S Ba Ba Ba Ba S S S S S S Ba Ba Ti Ti S S S S Ba Ba S", "substrate_atoms": 100, "positions_from_the_learned_potential_A": [[8.12, 0.0, 7.15], [8.13, 8.13, 9.03], [8.13, 2.03, 9.01], [2.03, 8.13, 9.01], [4.06, 4.07, 10.92], [2.03, 2.03, 11.05], [2.03, 2.03, 12.94], [2.03, 0.0, 12.94], [0.0, 2.03, 12.94], [2.03, 2.03, 14.84], [0.0, 0.0, 14.84], [0.0, 0.0, 16.74], [0.0, 2.03, 16.74], [2.03, 0.0, 16.74], [4.06, 4.06, 18.65], [2.03, 2.03, 18.65], [2.03, 2.03, 20.55], [2.03, 0.0, 20.55], [0.0, 2.03, 20.55], [1.97, 2.05, 22.48], [0.02, 8.07, 22.15], [8.13, 0.94, 23.83], [7.57, 3.13, 25.65], [2.17, 0.42, 24.83], [4.19, 4.14, 26.51], [8.12, 4.07, 7.15], [8.13, 4.06, 9.03], [8.13, 6.09, 9.01], [2.03, 4.06, 9.01], [4.06, 0.0, 10.92], [2.03, 6.1, 11.05], [2.03, 6.1, 12.94], [2.03, 4.06, 12.94], [0.0, 6.1, 12.94], [2.03, 6.1, 14.84], [0.0, 4.06, 14.84], [0.0, 4.06, 16.74], [0.0, 6.1, 16.74], [2.03, 4.06, 16.74], [4.06, 8.13, 18.65], [2.03, 6.1, 18.65], [2.03, 6.1, 20.55], [2.03, 4.06, 20.55], [0.0, 6.1, 20.55], [2.08, 6.05, 22.46], [8.06, 4.07, 23.03], [8.1, 4.81, 24.79], [0.24, 6.7, 24.49], [2.03, 4.21, 24.81], [4.1, 0.28, 26.49], [4.05, 0.0, 7.15], [4.06, 8.13, 9.03], [4.06, 2.03, 9.01], [6.09, 8.13, 9.01], [8.13, 4.07, 10.92], [6.1, 2.03, 11.05], [6.1, 2.03, 12.94], [6.1, 0.0, 12.94], [4.06, 2.03, 12.94], [6.1, 2.03, 14.84], [4.06, 0.0, 14.84], [4.06, 0.0, 16.74], [4.06, 2.03, 16.74], [6.1, 0.0, 16.74], [8.13, 4.06, 18.65], [6.1, 2.03, 18.65], [6.1, 2.03, 20.55], [6.1, 0.0, 20.55], [4.06, 2.03, 20.55], [6.16, 2.02, 22.48], [4.02, 0.13, 22.61], [4.08, 0.23, 24.49], [4.38, 2.29, 24.71], [6.01, 0.04, 24.72], [0.32, 5.34, 26.66], [4.05, 4.07, 7.15], [4.06, 4.06, 9.03], [4.06, 6.09, 9.01], [6.09, 4.06, 9.01], [8.13, 0.0, 10.92], [6.1, 6.1, 11.05], [6.1, 6.1, 12.94], [6.1, 4.06, 12.94], [4.06, 6.1, 12.94], [6.1, 6.1, 14.84], [4.06, 4.06, 14.84], [4.06, 4.06, 16.74], [4.06, 6.1, 16.74], [6.1, 4.06, 16.74], [8.13, 8.13, 18.65], [6.1, 6.1, 18.65], [6.1, 6.1, 20.55], [6.1, 4.06, 20.55], [4.06, 6.1, 20.55], [6.04, 6.12, 22.45], [4.08, 4.13, 22.73], [4.06, 4.35, 24.59], [3.71, 6.33, 24.81], [6.0, 4.96, 24.8], [8.01, 0.66, 27.03], [7.65, 6.87, 49.19], [3.96, 1.03, 49.15], [5.13, 6.94, 50.45], [6.25, 0.76, 47.11], [2.02, 7.61, 47.19], [3.68, 3.35, 46.98], [7.73, 4.87, 46.93], [5.0, 6.14, 45.46], [0.95, 2.15, 45.41], [0.93, 6.23, 45.74], [5.02, 2.09, 45.72], [7.84, 7.42, 44.26], [3.79, 0.86, 44.28], [2.18, 5.03, 44.29], [6.22, 3.31, 44.25], [3.71, 3.42, 42.1], [6.29, 0.83, 42.1], [7.77, 4.9, 42.1], [2.24, 7.48, 42.1], [0.94, 2.12, 42.1], [5.0, 6.19, 42.1], [2.18, 4.95, 39.91], [6.24, 3.37, 39.91], [7.83, 7.42, 39.91], [3.77, 0.88, 39.91], [0.94, 2.12, 38.52], [5.0, 6.19, 38.51], [5.0, 2.13, 38.51], [0.94, 6.19, 38.51], [3.76, 3.36, 37.12], [7.84, 4.95, 37.12], [6.24, 0.89, 37.12], [2.18, 7.43, 37.12], [7.78, 7.49, 34.93], [2.23, 4.89, 34.93], [3.71, 0.84, 34.93], [6.31, 3.41, 34.93], [5.0, 6.19, 34.93], [0.94, 2.12, 34.93], [6.15, 0.9, 32.8], [2.25, 7.49, 32.72], [3.75, 3.28, 32.77], [7.92, 5.01, 32.85], [5.04, 6.04, 31.67], [0.83, 2.17, 31.63], [0.98, 6.23, 31.31], [4.95, 2.08, 31.22], [7.82, 7.56, 30.09], [3.21, 1.8, 29.47], [2.28, 5.04, 29.97], [6.35, 3.44, 30.18], [6.0, 2.0, 27.42], [1.7, 7.32, 27.65], [4.61, 0.25, 29.65]], "relaxed_positions_A": [[8.12, 0.0, 7.15], [8.13, 8.13, 9.03], [8.13, 2.03, 9.01], [2.03, 8.13, 9.01], [4.06, 4.07, 10.92], [2.03, 2.03, 11.05], [2.03, 2.03, 12.94], [2.03, 0.0, 12.94], [0.0, 2.03, 12.94], [2.03, 2.03, 14.84], [0.0, 0.0, 14.84], [0.0, 0.0, 16.74], [0.0, 2.03, 16.74], [2.03, 0.0, 16.74], [4.06, 4.06, 18.65], [2.03, 2.03, 18.65], [2.03, 2.03, 20.55], [2.03, 0.0, 20.55], [0.0, 2.03, 20.55], [2.02, 2.06, 22.46], [0.02, 8.09, 22.17], [8.12, 0.79, 23.96], [7.61, 3.09, 25.67], [2.17, 0.32, 24.76], [4.25, 4.03, 26.48], [8.12, 4.07, 7.15], [8.13, 4.06, 9.03], [8.13, 6.09, 9.01], [2.03, 4.06, 9.01], [4.06, 0.0, 10.92], [2.03, 6.1, 11.05], [2.03, 6.1, 12.94], [2.03, 4.06, 12.94], [0.0, 6.1, 12.94], [2.03, 6.1, 14.84], [0.0, 4.06, 14.84], [0.0, 4.06, 16.74], [0.0, 6.1, 16.74], [2.03, 4.06, 16.74], [4.06, 8.13, 18.65], [2.03, 6.1, 18.65], [2.03, 6.1, 20.55], [2.03, 4.06, 20.55], [0.0, 6.1, 20.55], [2.09, 6.05, 22.44], [8.09, 4.06, 23.01], [8.13, 4.75, 24.79], [0.19, 6.64, 24.37], [2.07, 4.18, 24.77], [4.14, 0.25, 26.42], [4.05, 0.0, 7.15], [4.06, 8.13, 9.03], [4.06, 2.03, 9.01], [6.09, 8.13, 9.01], [8.13, 4.07, 10.92], [6.1, 2.03, 11.05], [6.1, 2.03, 12.94], [6.1, 0.0, 12.94], [4.06, 2.03, 12.94], [6.1, 2.03, 14.84], [4.06, 0.0, 14.84], [4.06, 0.0, 16.74], [4.06, 2.03, 16.74], [6.1, 0.0, 16.74], [8.13, 4.06, 18.65], [6.1, 2.03, 18.65], [6.1, 2.03, 20.55], [6.1, 0.0, 20.55], [4.06, 2.03, 20.55], [6.12, 2.03, 22.45], [4.01, 0.09, 22.55], [4.08, 0.17, 24.44], [4.36, 2.22, 24.6], [6.01, -0.05, 24.59], [0.4, 5.36, 26.59], [4.05, 4.07, 7.15], [4.06, 4.06, 9.03], [4.06, 6.09, 9.01], [6.09, 4.06, 9.01], [8.13, 0.0, 10.92], [6.1, 6.1, 11.05], [6.1, 6.1, 12.94], [6.1, 4.06, 12.94], [4.06, 6.1, 12.94], [6.1, 6.1, 14.84], [4.06, 4.06, 14.84], [4.06, 4.06, 16.74], [4.06, 6.1, 16.74], [6.1, 4.06, 16.74], [8.13, 8.13, 18.65], [6.1, 6.1, 18.65], [6.1, 6.1, 20.55], [6.1, 4.06, 20.55], [4.06, 6.1, 20.55], [6.04, 6.12, 22.43], [4.1, 4.15, 22.71], [4.09, 4.28, 24.59], [3.75, 6.27, 24.77], [6.04, 4.89, 24.74], [8.05, 0.47, 26.67], [7.59, 6.89, 49.17], [3.9, 1.05, 49.14], [5.07, 6.96, 50.44], [6.19, 0.77, 47.09], [1.96, 7.63, 47.18], [3.62, 3.37, 46.96], [7.67, 4.89, 46.92], [4.94, 6.16, 45.45], [0.89, 2.17, 45.39], [0.87, 6.25, 45.73], [4.96, 2.11, 45.71], [7.78, 7.43, 44.25], [3.73, 0.88, 44.27], [2.12, 5.04, 44.28], [6.16, 3.33, 44.23], [3.65, 3.44, 42.09], [6.24, 0.84, 42.09], [7.71, 4.92, 42.08], [2.18, 7.5, 42.09], [0.88, 2.14, 42.09], [4.95, 6.21, 42.09], [2.12, 4.97, 39.89], [6.18, 3.39, 39.89], [7.77, 7.44, 39.89], [3.72, 0.9, 39.89], [0.88, 2.14, 38.5], [4.95, 6.21, 38.49], [4.95, 2.15, 38.5], [0.88, 6.21, 38.5], [3.7, 3.38, 37.1], [7.78, 4.97, 37.1], [6.18, 0.91, 37.11], [2.12, 7.45, 37.11], [7.72, 7.51, 34.91], [2.17, 4.91, 34.91], [3.65, 0.86, 34.91], [6.25, 3.43, 34.91], [4.95, 6.21, 34.91], [0.88, 2.14, 34.92], [6.09, 0.9, 32.75], [2.2, 7.52, 32.65], [3.7, 3.3, 32.73], [7.86, 5.06, 32.8], [4.98, 6.06, 31.69], [0.79, 2.21, 31.67], [0.91, 6.28, 31.26], [4.88, 2.07, 31.2], [7.81, 7.65, 29.98], [3.15, 1.86, 29.4], [2.21, 5.06, 29.94], [6.3, 3.41, 30.16], [6.13, 1.81, 27.53], [1.78, 7.33, 27.73], [4.48, 0.25, 29.62]], "largest_force_eV_per_A": 0.034}, "notes_on_the_results": {"warnings": ["The slab of SnF₄ carries a field, by which its levels are put 0.13 eV lower at the interface than in its middle. The values are less sure for that.", "The slab of Ba₃TiS₅ carries a field, by which its levels are put 0.24 eV higher at the interface than in its middle. The values are less sure for that.", "Ba₃TiS₅'s bare levels, and so the dipole, are those of its partly filled plane, and may be far from a real surface's. So may the line-up, where the crystals hardly bond.", "In r²SCAN's narrower gaps the two crystals' bands overlap, so charge that passes between them may make the offsets too small.", "The joined cell has rearranged, moving an atom of F in SnF₄ by 1.8 Å and an atom of S in Ba₃TiS₅ by 2.9 Å, and another search could end elsewhere.", "The crystals have begun to react or mix, and the values include that. These atoms have lost at least half of their shortest bonds to their own crystal, and are bonded to the other: 2 F of SnF₄ (from Sn to Ba).", "Alone, the slab of Ba₃TiS₅ has rearranged, moving an atom of S by 1.4 Å. Its bare levels are that slab's, and the work is measured against it."]}, "run_times": ["structure search with the learned potential PET-MAD and D3 (154 atoms): 512 s on 16 vCPUs (AMD EPYC).", "r²SCAN+rVV10 potentials and edges of a bulk crystal in our DFT code, 2 runs (5 to 18 atoms): 5 to 9 s each on 16 vCPUs (AMD EPYC).", "HSE06 band edges of a bulk crystal in our DFT code, 2 runs (5 to 18 atoms): 6 to 25 s each on 16 vCPUs (AMD EPYC, Intel Xeon).", "r²SCAN+rVV10 relaxation of a slab in our DFT code, 3 runs (54 to 154 atoms): 52 to 510 s each on 16 vCPUs (AMD EPYC, Intel Xeon).", "r²SCAN+rVV10 single point of a slab in our DFT code, 3 runs (54 to 154 atoms): 120 to 236 s each on 16 vCPUs (AMD EPYC, Intel Xeon)."]}